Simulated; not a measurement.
{"subject": "Diffusion of F along the coincidence interface of Ir(111) with Ti-terminated TiN(111)", "series": ["Solutes and the host's own atoms diffusing along the coincidence interface of Ir(111) with Ti-terminated TiN(111), in which the moving element changes", "Diffusion of F along interfaces of Ir (fcc), in which the liner or cap changes"], "method": "Plane-wave PAW r²SCAN, at a cutoff of 570 eV, with no spin–orbit coupling, zero-point energy, tunnelling or entropy. The periodic cell has 187 sites and one defect, 10.9 Å from its images. Its size is fixed, as are the atoms at its second interface, 13.4 Å away through the Ir and 9.4 Å on the other side. The perfect crystal's cell has 108 sites, and meshes that are about as dense. A learned potential proposed the defect's forms and the hops between them, some of several atoms at once, from 4.5 Å into the Ir, where heights are negative, to 1.0 Å beyond the interface. The guest wasn't tried on the sites of the TiN or inside that, where it may lie lower. An optimiser of ours then relaxed on r²SCAN's forces the forms that might be lowest, and the forms and saddles of the lowest routes, aiming at 0.03 eV/Å, on 4 k-points and with a Gaussian smearing of 0.25 eV. Those runs had no spin. It passed by those of the host's hops that the potential, corrected by the case's DFT results, put about 0.3 eV or more under their route's top. For some lesser hop it found only a path that stays under the route's top, and no saddle. Hops in which atoms pass from site to site in a ring round the cell were left out. Each relaxed hop was traced from end to end, in steps that move no atom by more than about 1 Å, so a short one may have no points but its ends and its top. No frequencies were calculated. Each energy is a single point on 25 k-points, with a search for lower electronic states, extrapolated from a smearing of 0.15 eV. There the program solves a few k-points and interpolates to the rest, and the search's trials take a coarser mesh. The other methods are such single points on r²SCAN's deciding structures, on 25 k-points, scaled to their own volume of Ir: PBEsol (510 eV, lengths × 0.9959) and RPBE (510 eV, lengths × 1.011). Lengths, charges and moments are r²SCAN's. A route is a chain of hops that carries F on without end, at least partly along the named direction, and its migration barrier is its highest point over that defect's lowest form. A guest and its vacancy or extra atom travel together, within about half the cell's width, so routes on which they part are left out. Each activation energy counts from the lowest state in its own cell, so where the interface binds the mover it can have a higher one than the crystal and still carry more. An activation energy adds the cost of forming that defect from the lowest state of F in the same cell, with the host's atoms taken from or given to the perfect crystal.", "known_errors": "In random cases without a gap, a second search, twice as hard and on another potential, changed the easiest direction's value by 0.03 eV on average (2% of the mean value), and by over 0.1 eV in 4 of 32, and the other direction's by 0.02 eV on average (1% of the mean value), and by over 0.1 eV in 3 of 32. In tests, mostly of metals' grain boundaries, a new search in a cell of about twice the area changed the easiest direction's value by 0.15 eV on average (8% of the mean value), and by over 0.1 eV in 7 of 12, and the other direction's by 0.13 eV on average (6% of the mean value), and by over 0.1 eV in 3 of 11. One ordered boundary or interface at 0 K isn't a real one, which is more disordered and has many routes.", "lab_check": "This sort missed its lab check, of activation energies along wires' interfaces. Differences between liners or caps were off by 0.39 eV, or 128% of their measured size. Real liners and caps are often amorphous, and ours are crystals.", "clean_interface": {"method": "r²SCAN", "surface_cells_of_wire_and_partner": [16, 13], "angle_between_their_shortest_lattice_vectors_deg": 13.9, "wire_strain_percent": 0, "partner_principal_strains_percent": [0.8, 0.8], "wire_thickness_A": 13.4, "partner_thickness_A": 9.4, "wire_atoms_in_a_full_layer": 16, "wire_atoms_added_at_the_interface": 0, "wires_outer_layers": [{"atoms": 16, "spacing_from_the_partners_first_layer_A": 2.2}], "pairs_across_the_interface": {"Ir-N": {"shortest_A": 3.36}, "Ir-Ti": {"shortest_A": 2.41, "within_3.61_A": {"pairs_per_nm2": 46.9, "mean_A": 2.88}}}, "work_of_separation_J_m2": 5.85, "work_of_parting_one_layer_within_the_wire_J_m2": 3.65, "found_by": "learned potentials' searches over translations and the number of the wire's atoms, with the lowest forms relaxed in r²SCAN. The orientation and termination were chosen, and the interface was kept sharp."}, "doubts": ["Some of these results are doubtful; see the notes after them."], "in_the_perfect_crystal": [{"defect": "F on a site", "searched": {"PET-MAD": {"starts": 5, "forms": 2}, "r²SCAN": {"forms": 1}}, "forms": [{"form": "A", "F": {"neighbours_A": {"Ir": [2.34, 2.34, 2.34]}, "next_atom_beyond_those_A": 2.79, "Voronoi_volume_A3": 14.2, "from_the_nearest_Ir_site_A": 0.56, "Bader_charge_e": -0.66}, "over_the_lowest_form_eV": {"r²SCAN": 0.0}}], "lowest_form_over_the_lowest_state_of_F_here_eV": {"r²SCAN": 0.0, "PBEsol": 0.0, "RPBE": 0.0}}, {"defect": "F in place of Ir, with one Ir vacancy", "searched": {"PET-MAD": {"starts": 24, "forms": 6, "paths": 113}, "r²SCAN": {"forms": 1, "paths": 1, "further_tops_looked_at": 3}}, "forms": [{"form": "A", "F": {"neighbours_A": {"Ir": [2.09, 2.09]}, "next_atom_beyond_those_A": 2.74, "Voronoi_volume_A3": 17.2, "from_the_nearest_Ir_site_A": 1.43, "Bader_charge_e": -0.64}, "emptiest_Ir_site_before_it_was_emptied": {"neighbours_A": {"Ir": [2.72, 2.72, 2.72, 2.72, 2.72, 2.72, 2.72, 2.72, 2.72, 2.72, 2.72, 2.72]}, "next_atom_beyond_those_A": 3.84, "Voronoi_volume_A3": 14.2}, "nearest_atom_to_that_site_now_A": 1.43, "F_to_that_A": 1.43, "over_the_lowest_form_eV": {"r²SCAN": 0.0}}], "lowest_form_over_the_lowest_state_of_F_here_eV": {"r²SCAN": 0.3, "PBEsol": 0.64, "RPBE": 0.31}, "main_hops": [{"hop": 1, "between_forms": ["A", "A"], "atoms_that_move_A": [["Ir", 2.79], ["F", 1.5]], "F_at_the_top": {"neighbours_A": {"Ir": [2.04]}, "next_atom_beyond_those_A": 2.57, "Voronoi_volume_A3": 13.5, "Bader_charge_e": -0.67}, "top_over_its_two_ends_eV": {"r²SCAN": [2.64, 2.64]}, "top_over_the_lowest_form_eV": {"r²SCAN": 2.64}}], "lowest_route_in_any_direction": {"hops_in_a_repeat": 4, "repeat_A": 2.72, "highest_hop": 1, "migration_barrier_eV": {"r²SCAN": 2.64, "PBEsol": 2.63, "RPBE": 2.5}}}, {"defect": "F as an interstitial", "searched": {"PET-MAD": {"starts": 23, "forms": 2, "paths": 10}, "r²SCAN": {"forms": 1, "paths": 2, "further_tops_looked_at": 2}}, "forms": [{"form": "A", "F": {"neighbours_A": {"Ir": [2.01, 2.01, 2.01, 2.01]}, "next_atom_beyond_those_A": 3.17, "Voronoi_volume_A3": 11.3, "Bader_charge_e": -0.66}, "over_the_lowest_form_eV": {"r²SCAN": 0.0}}], "lowest_form_over_the_lowest_state_of_F_here_eV": {"r²SCAN": 2.28, "PBEsol": 2.54, "RPBE": 2.42}, "main_hops": [{"hop": 1, "between_forms": ["A", "A"], "atoms_that_move_A": [["F", 1.92]], "F_at_the_top": {"neighbours_A": {"Ir": [1.98, 2.0, 2.21, 2.22, 2.44, 2.45]}, "next_atom_beyond_those_A": 2.9, "Voronoi_volume_A3": 10.4, "Bader_charge_e": -0.69}, "top_over_its_two_ends_eV": {"r²SCAN": [1.59, 1.59]}, "top_over_the_lowest_form_eV": {"r²SCAN": 1.59}}], "lowest_route_in_any_direction": {"hops_in_a_repeat": 2, "repeat_A": 2.72, "highest_hop": 1, "migration_barrier_eV": {"r²SCAN": 1.59, "PBEsol": 1.3, "RPBE": 1.27}}}], "at_the_interface": [{"defect": "F on a site", "searched": {"PET-MAD": {"starts": 28, "forms": 12}, "r²SCAN": {"forms": 2}}, "forms": [{"form": "A", "F": {"height_A": 0.19, "neighbours_A": {"Ti": [1.96, 1.99, 2.09]}, "next_atom_beyond_those_A": 2.64, "Voronoi_volume_A3": 13.9, "from_the_nearest_Ir_site_A": 1.26, "Bader_charge_e": -0.8}, "over_the_lowest_form_eV": {"r²SCAN": 0.0}}, {"form": "B", "F": {"height_A": 0.22, "neighbours_A": {"Ti": [1.91, 2.06, 2.09]}, "next_atom_beyond_those_A": 2.58, "Voronoi_volume_A3": 13.6, "from_the_nearest_Ir_site_A": 1.43, "Bader_charge_e": -0.8}, "over_the_lowest_form_eV": {"r²SCAN": 0.03}}], "lowest_form_over_the_lowest_state_of_F_here_eV": {"r²SCAN": 0.05, "PBEsol": 0.23, "RPBE": 0.0}}, {"defect": "F in place of Ir, with one Ir vacancy", "searched": {"PET-MAD": {"starts": 292, "forms": 256, "paths": 438}, "r²SCAN": {"forms": 33, "paths": 17, "further_tops_looked_at": 13}}, "forms": [{"form": "A", "F": {"height_A": 0.02, "neighbours_A": {"Ti": [2.0, 2.05]}, "next_atom_beyond_those_A": 2.32, "Voronoi_volume_A3": 15.7, "from_the_nearest_Ir_site_A": 1.87, "Bader_charge_e": -0.8}, "emptiest_Ir_site_before_it_was_emptied": {"height_A": -1.22, "neighbours_A": {"Ti": [2.41], "Ir": [2.67, 2.67, 2.67, 2.69, 2.69, 2.7, 2.72, 2.73, 2.74]}, "next_atom_beyond_those_A": 3.47, "Voronoi_volume_A3": 14.5}, "nearest_atom_to_that_site_now_A": 1.9, "F_to_that_A": 1.9, "over_the_lowest_form_eV": {"r²SCAN": 0.0}}, {"form": "B", "F": {"height_A": 0.16, "neighbours_A": {"Ti": [1.97, 1.98, 2.1]}, "next_atom_beyond_those_A": 2.67, "Voronoi_volume_A3": 14.0, "from_the_nearest_Ir_site_A": 1.23, "Bader_charge_e": -0.79}, "emptiest_Ir_site_before_it_was_emptied": {"height_A": -1.08, "neighbours_A": {"Ti": [2.52, 2.81], "Ir": [2.66, 2.71, 2.72, 2.74, 2.76, 2.76, 2.77, 2.78, 2.8]}, "next_atom_beyond_those_A": 3.22, "Voronoi_volume_A3": 14.8}, "nearest_atom_to_that_site_now_A": 2.4, "F_to_that_A": 5.44, "over_the_lowest_form_eV": {"r²SCAN": 1.33}}, {"form": "C", "F": {"height_A": 0.1, "neighbours_A": {"Ti": [1.98, 2.02, 2.1]}, "next_atom_beyond_those_A": 2.68, "Voronoi_volume_A3": 15.2, "from_the_nearest_Ir_site_A": 1.18, "Bader_charge_e": -0.8}, "emptiest_Ir_site_before_it_was_emptied": {"height_A": -1.04, "neighbours_A": {"Ti": [2.63, 2.66, 3.02], "Ir": [2.66, 2.69, 2.69, 2.71, 2.74, 2.78, 2.79, 2.81, 2.82]}, "next_atom_beyond_those_A": 3.56, "Voronoi_volume_A3": 14.6}, "nearest_atom_to_that_site_now_A": 2.49, "F_to_that_A": 2.78, "over_the_lowest_form_eV": {"r²SCAN": 1.58}}, {"form": "D", "F": {"height_A": 0.13, "neighbours_A": {"Ti": [1.97, 1.97, 2.15]}, "next_atom_beyond_those_A": 2.65, "Voronoi_volume_A3": 14.5, "from_the_nearest_Ir_site_A": 1.19, "Bader_charge_e": -0.8}, "emptiest_Ir_site_before_it_was_emptied": {"height_A": -1.04, "neighbours_A": {"Ti": [2.63, 2.66, 3.02], "Ir": [2.66, 2.69, 2.69, 2.71, 2.74, 2.78, 2.79, 2.81, 2.82]}, "next_atom_beyond_those_A": 3.56, "Voronoi_volume_A3": 14.6}, "nearest_atom_to_that_site_now_A": 2.54, "F_to_that_A": 3.08, "over_the_lowest_form_eV": {"r²SCAN": 1.81}}], "lowest_form_over_the_lowest_state_of_F_here_eV": {"r²SCAN": 0.7, "PBEsol": 0.97, "RPBE": 0.51}, "main_hops": [{"hop": 1, "between_forms": ["D", "C"], "atoms_that_move_A": [["F", 2.72]], "F_at_the_top": {"height_A": -0.25, "neighbours_A": {"Ti": [1.92, 2.23], "Ir": [2.38], "N": [2.59]}, "next_atom_beyond_those_A": 2.73, "Voronoi_volume_A3": 17.2, "Bader_charge_e": -0.78}, "top_over_its_two_ends_eV": {"r²SCAN": [0.5, 0.73]}, "top_over_the_lowest_form_eV": {"r²SCAN": 2.31}}, {"hop": 2, "between_forms": ["B", "C"], "atoms_that_move_A": [["Ir", 2.24]], "Ir_at_the_top": {"height_A": -0.8, "neighbours_A": {"Ti": [2.39, 2.55, 2.82], "Ir": [2.55, 2.61, 2.66]}, "next_atom_beyond_those_A": 3.18, "Voronoi_volume_A3": 18.0, "Bader_charge_e": -0.84}, "top_over_its_two_ends_eV": {"r²SCAN": [1.45, 1.19]}, "top_over_the_lowest_form_eV": {"r²SCAN": 2.77}}, {"hop": 3, "between_forms": ["one that isn't listed", "B"], "atoms_that_move_A": [["Ir", 2.77]], "Ir_at_the_top": {"height_A": -0.83, "neighbours_A": {"Ti": [2.49, 2.5], "Ir": [2.5, 2.55, 2.69]}, "next_atom_beyond_those_A": 3.04, "Voronoi_volume_A3": 17.1, "Bader_charge_e": -0.71}, "top_over_the_lowest_form_eV": {"r²SCAN": 2.79}}], "lowest_route_along_[-101]": {"hops_in_a_repeat": 50, "repeat_A": {"[-101]": 5.44, "[1-21]": 9.42}, "highest_hop": 3, "migration_barrier_eV": {"r²SCAN": 2.79, "PBEsol": 3.05, "RPBE": 2.7}}, "lowest_route_along_[1-21]": {"hops_in_a_repeat": 50, "repeat_A": {"[-101]": 5.44, "[1-21]": 9.42}, "highest_hop": 3, "migration_barrier_eV": {"r²SCAN": 2.79, "PBEsol": 3.05, "RPBE": 2.7}}}, {"defect": "F as an interstitial", "searched": {"PET-MAD": {"starts": 166, "forms": 40, "paths": 61}, "r²SCAN": {"forms": 6, "paths": 6, "further_tops_looked_at": 2}}, "forms": [{"form": "A", "F": {"height_A": 0.71, "neighbours_A": {"Ti": [1.96, 1.96, 1.96]}, "next_atom_beyond_those_A": 2.38, "Voronoi_volume_A3": 10.1, "Bader_charge_e": -0.79}, "over_the_lowest_form_eV": {"r²SCAN": 0.0}}, {"form": "B", "F": {"height_A": 0.66, "neighbours_A": {"Ti": [1.94, 1.96, 1.97]}, "next_atom_beyond_those_A": 2.32, "Voronoi_volume_A3": 9.8, "Bader_charge_e": -0.79}, "over_the_lowest_form_eV": {"r²SCAN": 0.4}}, {"form": "C", "F": {"height_A": 0.65, "neighbours_A": {"Ti": [1.94, 1.95, 1.97]}, "next_atom_beyond_those_A": 2.26, "Voronoi_volume_A3": 9.6, "Bader_charge_e": -0.79}, "over_the_lowest_form_eV": {"r²SCAN": 0.89}}, {"form": "D", "F": {"height_A": 0.5, "neighbours_A": {"Ti": [1.92, 2.05, 2.13], "Ir": [2.12], "N": [2.13]}, "next_atom_beyond_those_A": 2.67, "Voronoi_volume_A3": 10.7, "Bader_charge_e": -0.78}, "over_the_lowest_form_eV": {"r²SCAN": 1.43}}, {"form": "E", "F": {"height_A": 0.41, "neighbours_A": {"Ti": [1.94, 1.97, 2.06], "Ir": [1.99], "N": [2.14]}, "next_atom_beyond_those_A": 2.78, "Voronoi_volume_A3": 10.1, "Bader_charge_e": -0.78}, "over_the_lowest_form_eV": {"r²SCAN": 1.67}}], "lowest_form_over_the_lowest_state_of_F_here_eV": {"r²SCAN": 0.0, "PBEsol": 0.0, "RPBE": 0.04}, "main_hops": [{"hop": 1, "between_forms": ["B", "D"], "atoms_that_move_A": [["F", 1.67]], "F_at_the_top": {"height_A": 0.54, "neighbours_A": {"Ti": [1.88, 2.0], "Ir": [2.11], "N": [2.16]}, "next_atom_beyond_those_A": 2.46, "Voronoi_volume_A3": 10.8, "Bader_charge_e": -0.77}, "top_over_its_two_ends_eV": {"r²SCAN": [1.15, 0.12]}, "top_over_the_lowest_form_eV": {"r²SCAN": 1.55}}, {"hop": 2, "between_forms": ["E", "C"], "atoms_that_move_A": [["F", 1.48]], "F_at_the_top": {"height_A": 0.46, "neighbours_A": {"Ti": [1.9, 1.93, 2.42], "Ir": [1.97], "N": [2.16]}, "next_atom_beyond_those_A": 2.89, "Voronoi_volume_A3": 10.5, "Bader_charge_e": -0.77}, "top_over_its_two_ends_eV": {"r²SCAN": [0.09, 0.87]}, "top_over_the_lowest_form_eV": {"r²SCAN": 1.76}}, {"hop": 3, "between_forms": ["B", "E"], "atoms_that_move_A": [["F", 1.92]], "F_at_the_top": {"height_A": 0.54, "neighbours_A": {"Ti": [1.94, 1.99, 2.11], "N": [2.13], "Ir": [2.37, 2.46]}, "next_atom_beyond_those_A": 2.76, "Voronoi_volume_A3": 10.5, "Bader_charge_e": -0.8}, "top_over_its_two_ends_eV": {"r²SCAN": [1.72, 0.46]}, "top_over_the_lowest_form_eV": {"r²SCAN": 2.12}}, {"hop": 4, "between_forms": ["B", "C"], "atoms_that_move_A": [["F", 3.04]], "F_at_the_top": {"height_A": 0.51, "neighbours_A": {"Ti": [1.88, 1.94], "Ir": [2.1], "N": [2.17]}, "next_atom_beyond_those_A": 2.45, "Voronoi_volume_A3": 10.1, "Bader_charge_e": -0.79}, "top_over_its_two_ends_eV": {"r²SCAN": [1.82, 1.33]}, "top_over_the_lowest_form_eV": {"r²SCAN": 2.22}}], "lowest_route_along_[-101]": {"hops_in_a_repeat": 7, "repeat_A": {"[-101]": 10.88, "[1-21]": 0.0}, "highest_hop": 4, "migration_barrier_eV": {"r²SCAN": 2.22, "PBEsol": 2.1, "RPBE": 1.98}}, "lowest_route_along_[1-21]": {"hops_in_a_repeat": 7, "repeat_A": {"[-101]": 5.44, "[1-21]": 9.42}, "highest_hop": 4, "migration_barrier_eV": {"r²SCAN": 2.22, "PBEsol": 2.1, "RPBE": 1.98}}}], "result": {"in the perfect crystal": {"carried_in_r²SCAN_by": "F in place of Ir, with one Ir vacancy", "activation_energy_eV": {"r²SCAN": 2.94, "PBEsol": 3.27, "RPBE": 2.81}}, "along [-101]": {"carried_in_r²SCAN_by": "F as an interstitial", "activation_energy_eV": {"r²SCAN": 2.22, "PBEsol": 2.1, "RPBE": 2.02}}, "along [1-21]": {"carried_in_r²SCAN_by": "F as an interstitial", "activation_energy_eV": {"r²SCAN": 2.22, "PBEsol": 2.1, "RPBE": 2.02}}, "segregation_energy_eV_negative_if_bound": {"r²SCAN": -3.01, "PBEsol": -2.96, "RPBE": -2.69}, "easiest_top_over_the_lowest_state_in_the_perfect_crystal_eV": {"r²SCAN": -0.79, "PBEsol": -0.86, "RPBE": -0.67}, "easiest_direction_less_the_perfect_crystal_eV": {"r²SCAN": -0.72, "PBEsol": -1.17, "RPBE": -0.79}, "agreement": "The methods agree on the sign. In r²SCAN, PBEsol and RPBE the activation energy is lower along the interface. They span 0.45 eV, or 38% of the largest.", "with_the_segregation_energy_counted": {"about": "That difference plus the segregation energy is the change in the activation energy of the flux of F, while it's dilute and in equilibrium with the perfect crystal. A strongly bound one soon fills its sites, and then gains less.", "easiest_direction_less_the_perfect_crystal_eV": {"r²SCAN": -3.73, "PBEsol": -4.13, "RPBE": -3.48}, "agreement": "The methods agree on the sign. In r²SCAN, PBEsol and RPBE that flux has a lower activation energy along the interface. They span 0.65 eV, or 16% of the largest."}, "log10_rates": {"about": "The common logarithm of (kT/h) exp(−E/kT), per second, with that activation energy as E. The prefactor is assumed, and entropies and correlation are left out, so it may be off by a few powers of ten.", "at_100_C": {"easiest direction": {"r²SCAN": -17.1, "PBEsol": -15.5, "RPBE": -14.4, "spread": 2.7}, "perfect crystal": {"r²SCAN": -26.8, "PBEsol": -31.3, "RPBE": -25.1, "spread": 6.2}}, "at_400_C": {"easiest direction": {"r²SCAN": -3.5, "PBEsol": -2.6, "RPBE": -2.0, "spread": 1.5}, "perfect crystal": {"r²SCAN": -8.9, "PBEsol": -11.3, "RPBE": -7.9, "spread": 3.4}}}}, "structures": {"of": "F as an interstitial, at the interface, relaxed in r²SCAN", "cell_A": [[10.8748, 0.0, 0.0], [-5.4374, 9.4178, 0.0], [5.4374, -3.1393, 22.7769]], "interface_at_z_A": 11.39, "symbols": "Ir Ir Ir Ir Ir Ir Ir Ir Ir Ir Ir Ir Ir Ir Ir Ir N N N N N N N N N N N N N Ti Ti Ti Ti Ti Ti Ti Ti Ti Ti Ti Ti Ti Ir Ir Ir Ir Ir Ir Ir Ir Ir Ir Ir Ir Ir Ir Ir Ir Ir Ir Ir Ir Ir Ir Ir Ir Ir Ir Ir Ir Ir Ir Ir Ir Ir Ir Ir Ir Ir Ir Ir Ir Ir Ir Ir Ir Ir Ir Ir Ir Ir Ir Ir Ir Ir Ir Ir Ir Ir Ir Ir Ir Ir Ir Ir Ir Ir Ir Ir Ir Ir Ir Ir Ir Ir Ir Ir Ir Ir Ir Ir Ir Ti Ti Ti Ti Ti Ti Ti Ti Ti Ti Ti Ti Ti N N N N N N N N N N N N N Ti Ti Ti Ti Ti Ti Ti Ti Ti Ti Ti Ti Ti N N N N N N N N N N N N N Ti Ti Ti Ti Ti Ti Ti Ti Ti Ti Ti Ti Ti F", "lowest_form_A": [[-0.0, 6.28, 21.84], [4.01, -0.76, 21.88], [2.68, 1.65, 21.89], [1.41, 3.98, 21.88], [2.77, 6.32, 21.88], [6.72, -0.77, 21.88], [5.36, 1.6, 22.01], [4.14, 3.97, 22.01], [5.53, 6.27, 21.89], [9.54, -0.8, 21.83], [8.1, 1.49, 21.89], [6.81, 3.85, 22.01], [8.18, 6.21, 21.88], [12.23, -0.75, 21.83], [10.84, 1.55, 21.83], [9.53, 3.86, 21.88], [10.06, 3.41, 18.51], [12.15, 1.18, 18.54], [2.07, 4.09, 18.52], [14.24, -1.0, 18.51], [4.22, 1.89, 18.58], [4.96, 4.81, 18.58], [-0.0, 6.28, 18.48], [6.3, -0.26, 18.52], [7.12, 2.71, 18.58], [7.94, 5.58, 18.52], [8.32, -2.42, 18.51], [9.21, 0.51, 18.54], [11.26, -1.7, 18.54], [8.82, 2.23, 19.69], [10.87, -0.0, 19.68], [11.68, 2.86, 19.7], [12.95, -2.13, 19.7], [2.96, 0.66, 19.69], [3.66, 3.53, 19.69], [9.62, 5.13, 19.69], [5.07, -1.48, 19.69], [5.98, 1.4, 19.69], [6.66, 4.48, 19.69], [1.62, 5.77, 19.69], [8.0, -0.73, 19.7], [4.53, 6.53, 19.69], [-4.08, 8.66, 1.37], [-0.03, 1.56, 1.37], [-1.41, 3.92, 1.4], [-2.73, 6.32, 1.39], [-1.34, 8.67, 1.4], [2.7, 1.57, 1.36], [1.32, 3.9, 1.39], [-0.0, 6.28, 1.44], [1.4, 8.61, 1.39], [5.46, 1.57, 1.36], [4.07, 3.9, 1.36], [2.74, 6.24, 1.4], [4.09, 8.62, 1.37], [8.16, 1.56, 1.36], [6.78, 3.94, 1.36], [5.44, 6.29, 1.36], [-2.72, 7.88, 3.58], [1.35, 0.79, 3.57], [-0.02, 3.13, 3.58], [-1.38, 5.5, 3.6], [0.0, 7.86, 3.6], [4.08, 0.8, 3.59], [2.71, 3.14, 3.58], [1.36, 5.48, 3.6], [2.74, 7.84, 3.58], [6.8, 0.79, 3.58], [5.43, 3.14, 3.58], [4.09, 5.48, 3.59], [5.44, 7.85, 3.57], [9.51, 0.77, 3.57], [8.14, 3.13, 3.59], [6.79, 5.5, 3.58], [-1.37, 7.08, 5.77], [2.71, 0.01, 5.8], [1.35, 2.34, 5.79], [-0.01, 4.7, 5.77], [1.37, 7.06, 5.77], [5.45, 0.02, 5.79], [4.08, 2.35, 5.82], [2.72, 4.69, 5.79], [4.08, 7.07, 5.8], [8.17, 0.01, 5.79], [6.8, 2.36, 5.81], [5.43, 4.71, 5.81], [6.78, 7.08, 5.79], [10.87, 0.0, 5.8], [9.51, 2.35, 5.8], [8.13, 4.72, 5.79], [-0.01, 6.28, 7.92], [4.09, -0.74, 7.96], [2.72, 1.58, 8.04], [1.34, 3.88, 7.96], [2.74, 6.25, 7.96], [6.84, -0.77, 7.97], [5.45, 1.59, 8.03], [4.08, 3.9, 8.03], [5.43, 6.27, 8.04], [9.53, -0.8, 8.03], [8.15, 1.58, 8.04], [6.77, 3.94, 8.03], [8.12, 6.32, 7.96], [12.24, -0.76, 8.03], [10.85, 1.57, 8.03], [9.47, 3.92, 7.96], [1.36, 5.46, 10.03], [0.02, 7.88, 10.04], [4.14, 0.77, 10.32], [2.66, 3.12, 10.32], [4.02, 5.45, 10.32], [2.72, 7.77, 10.3], [6.85, 0.75, 10.32], [5.43, 3.14, 10.35], [6.79, 5.56, 10.32], [5.46, 7.87, 10.35], [9.51, 0.76, 10.34], [8.13, 3.22, 10.32], [-1.4, 5.51, 10.03], [-2.66, 7.9, 10.31], [1.33, 0.8, 10.35], [-0.08, 3.18, 10.3], [7.49, 7.2, 12.52], [9.56, 4.86, 12.45], [4.87, -1.3, 12.46], [0.89, 2.88, 12.52], [1.88, 5.84, 12.45], [7.93, -0.68, 12.52], [2.86, 0.74, 12.49], [3.82, 3.64, 12.5], [4.65, 6.56, 12.49], [10.87, -0.01, 12.51], [5.81, 1.48, 12.5], [6.68, 4.28, 12.5], [8.8, 2.1, 12.49], [-1.73, 6.74, 13.67], [0.46, 4.54, 13.67], [1.27, 7.54, 13.67], [2.54, 2.41, 13.69], [3.39, 5.31, 13.69], [9.61, -1.19, 13.66], [4.58, 0.28, 13.69], [5.44, 3.14, 13.72], [6.26, 6.0, 13.69], [12.53, -0.51, 13.66], [7.51, 0.99, 13.69], [8.34, 3.82, 13.69], [10.48, 1.68, 13.66], [7.92, 5.54, 14.88], [10.04, 3.35, 14.87], [-0.0, 6.27, 14.83], [12.13, 1.19, 14.88], [2.11, 4.09, 14.88], [2.95, 7.01, 14.87], [3.32, -0.96, 14.87], [4.18, 1.92, 14.87], [5.01, 4.83, 14.87], [11.28, -1.7, 14.88], [6.28, -0.22, 14.88], [7.11, 2.66, 14.87], [9.2, 0.49, 14.88], [9.62, 5.07, 16.08], [11.72, 2.89, 16.09], [1.67, 5.8, 16.08], [2.93, 0.71, 16.11], [3.76, 3.62, 16.12], [4.59, 6.52, 16.11], [5.01, -1.46, 16.08], [5.85, 1.45, 16.12], [6.69, 4.34, 16.12], [12.96, -2.18, 16.09], [7.94, -0.72, 16.09], [8.79, 2.18, 16.11], [10.87, -0.0, 16.1], [8.37, 3.88, 17.34], [10.47, 1.69, 17.32], [0.42, 4.59, 17.33], [12.54, -0.5, 17.32], [2.51, 2.39, 17.34], [3.33, 5.31, 17.34], [9.2, 6.75, 17.33], [4.61, 0.23, 17.35], [5.44, 3.14, 17.38], [6.25, 6.04, 17.34], [6.68, -1.93, 17.33], [7.54, 0.98, 17.34], [9.6, -1.2, 17.32], [0.0, 6.27, 12.1]], "top_of_the_easiest_route_A": [[-0.0, 6.28, 21.84], [4.01, -0.76, 21.88], [2.68, 1.65, 21.89], [1.41, 3.98, 21.88], [2.77, 6.32, 21.88], [6.72, -0.77, 21.88], [5.36, 1.6, 22.01], [4.14, 3.97, 22.01], [5.53, 6.27, 21.89], [9.54, -0.8, 21.83], [8.1, 1.49, 21.89], [6.81, 3.85, 22.01], [8.18, 6.21, 21.88], [12.23, -0.75, 21.83], [10.84, 1.55, 21.83], [9.53, 3.86, 21.88], [10.06, 3.41, 18.51], [12.15, 1.18, 18.54], [2.07, 4.09, 18.52], [14.24, -1.0, 18.51], [4.22, 1.89, 18.58], [4.96, 4.81, 18.58], [-0.0, 6.28, 18.48], [6.3, -0.26, 18.52], [7.12, 2.71, 18.58], [7.94, 5.58, 18.52], [8.32, -2.42, 18.51], [9.21, 0.51, 18.54], [11.26, -1.7, 18.54], [8.82, 2.23, 19.69], [10.87, -0.0, 19.68], [11.68, 2.86, 19.7], [12.95, -2.13, 19.7], [2.96, 0.66, 19.69], [3.66, 3.53, 19.69], [9.62, 5.13, 19.69], [5.07, -1.48, 19.69], [5.98, 1.4, 19.69], [6.66, 4.48, 19.69], [1.62, 5.77, 19.69], [8.0, -0.73, 19.7], [4.53, 6.53, 19.69], [-4.09, 8.68, 1.37], [-0.03, 1.58, 1.37], [-1.42, 3.94, 1.4], [-2.73, 6.34, 1.39], [-1.35, 8.69, 1.4], [2.69, 1.59, 1.36], [1.31, 3.92, 1.38], [-0.01, 6.3, 1.43], [1.39, 8.63, 1.39], [5.45, 1.59, 1.36], [4.06, 3.92, 1.35], [2.74, 6.26, 1.39], [4.09, 8.64, 1.37], [8.15, 1.58, 1.36], [6.77, 3.96, 1.36], [5.44, 6.31, 1.36], [-2.73, 7.9, 3.59], [1.34, 0.82, 3.58], [-0.03, 3.16, 3.58], [-1.38, 5.53, 3.59], [-0.01, 7.89, 3.59], [4.06, 0.83, 3.58], [2.7, 3.17, 3.57], [1.35, 5.5, 3.58], [2.72, 7.86, 3.58], [6.78, 0.82, 3.58], [5.42, 3.17, 3.58], [4.07, 5.51, 3.58], [5.43, 7.88, 3.58], [9.5, 0.81, 3.58], [8.13, 3.17, 3.58], [6.78, 5.53, 3.58], [-1.39, 7.12, 5.78], [2.7, 0.05, 5.8], [1.34, 2.39, 5.79], [-0.02, 4.75, 5.78], [1.35, 7.1, 5.77], [5.43, 0.05, 5.78], [4.06, 2.39, 5.79], [2.7, 4.74, 5.79], [4.06, 7.1, 5.8], [8.15, 0.04, 5.78], [6.78, 2.41, 5.78], [5.41, 4.76, 5.8], [6.76, 7.12, 5.8], [10.86, 0.04, 5.8], [9.5, 2.4, 5.78], [8.12, 4.77, 5.79], [-0.03, 6.34, 7.95], [4.08, -0.7, 7.99], [2.7, 1.64, 8.02], [1.32, 3.96, 7.99], [2.69, 6.3, 7.99], [6.81, -0.73, 7.96], [5.41, 1.65, 7.97], [4.04, 3.96, 7.99], [5.4, 6.32, 8.02], [9.51, -0.76, 8.03], [8.16, 1.66, 7.96], [6.76, 4.0, 8.0], [8.11, 6.37, 7.99], [12.22, -0.71, 8.03], [10.84, 1.63, 8.01], [9.48, 4.02, 7.96], [1.27, 5.53, 10.16], [0.03, 7.9, 10.16], [4.08, 0.85, 10.29], [2.63, 3.19, 10.29], [4.0, 5.5, 10.28], [2.71, 7.85, 10.34], [6.79, 0.8, 10.01], [5.41, 3.22, 10.28], [6.74, 5.61, 10.32], [5.44, 7.93, 10.34], [9.5, 0.82, 10.29], [8.15, 3.33, 10.17], [-1.4, 5.64, 10.18], [-2.7, 7.99, 10.29], [1.3, 0.87, 10.36], [-0.12, 3.2, 10.31], [7.49, 7.15, 12.48], [9.66, 4.92, 12.49], [4.9, -1.47, 12.51], [0.92, 2.9, 12.5], [1.79, 5.87, 12.5], [7.95, -0.65, 12.58], [2.8, 0.69, 12.49], [3.79, 3.62, 12.48], [4.64, 6.54, 12.48], [10.88, -0.03, 12.51], [5.46, 1.42, 12.43], [6.68, 4.26, 12.47], [9.0, 2.18, 12.5], [-1.7, 6.68, 13.63], [0.48, 4.6, 13.62], [1.23, 7.51, 13.62], [2.53, 2.39, 13.68], [3.38, 5.3, 13.67], [9.6, -1.21, 13.67], [4.53, 0.2, 13.69], [5.45, 3.08, 13.69], [6.26, 5.97, 13.67], [12.52, -0.56, 13.66], [7.6, 0.92, 13.94], [8.35, 3.8, 13.66], [10.52, 1.67, 13.68], [7.94, 5.5, 14.84], [10.07, 3.37, 14.87], [0.0, 6.26, 14.82], [12.15, 1.19, 14.88], [2.11, 4.1, 14.85], [2.93, 7.0, 14.86], [3.31, -1.01, 14.87], [4.17, 1.91, 14.89], [5.01, 4.8, 14.85], [11.28, -1.73, 14.87], [6.27, -0.27, 14.89], [7.13, 2.6, 14.9], [9.25, 0.46, 14.96], [9.62, 5.06, 16.08], [11.74, 2.89, 16.1], [1.67, 5.78, 16.08], [2.93, 0.69, 16.11], [3.77, 3.6, 16.11], [4.59, 6.5, 16.1], [5.01, -1.47, 16.08], [5.85, 1.44, 16.12], [6.69, 4.33, 16.11], [12.95, -2.21, 16.09], [7.95, -0.74, 16.12], [8.81, 2.18, 16.12], [10.9, -0.02, 16.12], [8.37, 3.87, 17.35], [10.48, 1.7, 17.33], [0.43, 4.58, 17.33], [12.54, -0.51, 17.32], [2.52, 2.39, 17.34], [3.34, 5.29, 17.34], [9.2, 6.74, 17.33], [4.61, 0.22, 17.35], [5.44, 3.13, 17.38], [6.26, 6.03, 17.33], [6.69, -1.94, 17.34], [7.54, 0.97, 17.35], [9.61, -1.22, 17.34], [7.25, 1.59, 11.9]]}, "notes_on_the_results": {"doubts": ["For F in place of Ir, with one Ir vacancy, at the interface: the host can rebuild around it into a structure that is 1.23 eV lower in r²SCAN, at the relaxations' settings. That was set aside, so its forms here are only metastable, and a route through rebuilt ones might have a lower top."]}, "run_times": ["search for forms and paths on the learned potential PET-MAD, 28 runs (107 to 188 atoms): 1 to 2,172 s each on 8 vCPUs (AMD EPYC, Intel Xeon).", "search for forms and paths on the learned potential PET-MAD, 2 runs (186 to 188 atoms): 2,883 to 4,600 s each on 16 vCPUs (AMD EPYC, Intel Xeon).", "r²SCAN relaxations of forms, paths and saddles in the DFT code, 74 runs (186 to 188 atoms): 364 to 6,884 s each on 16 vCPUs (AMD EPYC, AMD EPYC 9755, Intel Xeon, Intel Xeon 6975P-C).", "r²SCAN single point, with a search for lower electronic states, in the DFT code, 4 runs (108 to 188 atoms): 1,274 to 5,664 s each on 16 vCPUs (AMD EPYC, Intel Xeon).", "PBEsol stresses of the perfect crystal, for its lattice, in the DFT code (1 atoms): 5 s on 16 vCPUs (AMD EPYC).", "PBEsol single point, with a search for lower electronic states, in the DFT code, 3 runs (108 to 187 atoms): 143 to 782 s each on 16 vCPUs (AMD EPYC, Intel Xeon).", "RPBE stresses of the perfect crystal, for its lattice, in the DFT code (1 atoms): 5 s on 16 vCPUs (AMD EPYC).", "RPBE single point, with a search for lower electronic states, in the DFT code, 3 runs (108 to 187 atoms): 128 to 1,313 s each on 16 vCPUs (AMD EPYC, Intel Xeon 6975P-C).", "r²SCAN single point, with a search for lower electronic states, in the DFT code, 19 runs (107 to 188 atoms): 45 to 123 s each on one H100.", "PBEsol single point, with a search for lower electronic states, in the DFT code, 9 runs (107 to 188 atoms): 24 to 74 s each on one H100.", "RPBE single point, with a search for lower electronic states, in the DFT code, 9 runs (107 to 188 atoms): 27 to 77 s each on one H100.", "r²SCAN single point, with a search for lower electronic states, in the DFT code, in which at least one calculation stopped for want of memory: 79 s on 16 vCPUs (AMD EPYC).", "r²SCAN single point, with a search for lower electronic states, in the DFT code, 2 runs (108 to 187 atoms): 49 to 126 s each on one H200.", "PBEsol single point, with a search for lower electronic states, in the DFT code, 2 runs (108 to 187 atoms): 22 to 70 s each on one H200.", "RPBE single point, with a search for lower electronic states, in the DFT code, 2 runs (108 to 187 atoms): 22 to 74 s each on one H200.", "r²SCAN relaxations of forms, paths and saddles in the DFT code, 9 runs (107 to 109 atoms): 158 to 3,020 s each on 8 vCPUs (AMD EPYC 9755, Intel Xeon)."]}